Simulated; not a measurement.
{"formula": "Fr8Au5S", "space_group": "I-4", "property": "relaxed structure and formation energy", "method": {"name": "r²SCAN", "program": "our DFT code", "known_error": "On alloys and other crystals with few anions or none in our tests, it missed measured formation enthalpies by 0.05 eV per atom and volumes by 1.5% on average."}, "notes": ["A learned potential took the relaxation's first steps, and DFT finished it. No distortion of lower symmetry was looked for, except any that an order of spins or orbitals brings, so the crystal may be unstable against one.", "The values with spin–orbit coupling rest on a further run, with no atom moved. All the others leave it out. In our tests on six compounds, our DFT code and VASP differed by 0.01 eV per atom on average in the coupling's effect on the formation energy.", "The hull is built from a list of measured and predicted phases of these elements, in the same method. Most of those were relaxed by a learned potential and then loosely by DFT, which in a few left the potential's cell as it was.", "The states at the Fermi level are averaged over about 0.1 eV.", "A label such as Fr1 counts that element's sites, in the structure's order.", "The formation energy is relative to bcc Fr (a calculated form, as the solid has never been made), fcc Au and orthorhombic S₈.", "Our list of phases has no other structure of this formula, so none was compared.", "Nearly all the compounds of Fr from which the hull is built are copies of like elements' compounds, so a missing competing phase is likelier than usual.", "Francium has no stable isotope, so this crystal is radioactive."], "structure": {"cell": {"a": 10.856, "c": 10.92}, "sites": [["Fr", "8g", 0.0672, 0.1889, 0.3028], ["Fr", "8g", 0.075, 0.3276, 0.9574], ["Au", "2a", 0, 0, 0], ["Au", "8g", 0.1242, 0.2543, 0.6279], ["S", "2c", 0, 0.5, 0.25]], "relaxed_in": "r²SCAN", "before_relaxation": {"source": "a guess, made by putting other elements into another crystal's structure, with its cell estimated from like compounds, by learned potentials and a fit to DFT's volumes", "space_group": "I-4", "cell": {"a": 10.727, "c": 10.758}, "sites": [["Fr", "8g", 0.0718, 0.1862, 0.3024], ["Fr", "8g", 0.0724, 0.3282, 0.9585], ["Au", "2a", 0, 0, 0], ["Au", "8g", 0.1227, 0.2512, 0.6288], ["S", "2c", 0, 0.5, 0.25]]}}, "values": {"formation_energy_eV_per_atom": -0.453, "energy_above_hull_meV_per_atom": 17, "band_gap_eV": 0.0, "states_at_fermi_level_per_eV_per_atom": 0.64, "unenhanced_sommerfeld_coefficient_mJ_per_K2_per_mol_of_atoms": 1.5, "density_g_per_cm3": 7.23, "volume_Å3_per_atom": 45.96, "magnetic_order": "none", "formation_energy_with_spin_orbit_eV_per_atom": -0.425, "band_gap_with_spin_orbit_eV": 0.0, "states_at_fermi_level_with_spin_orbit_per_eV_per_atom": 0.64, "dimensions_of_bonding": 3, "is_polar": false, "nearest_neighbours_Å": {"Fr–S": 3.5, "Fr–Au": 3.64}, "neighbours": {"Fr1": "1 S at 3.50 Å, 5 Au at 3.64 to 4.03 Å and 3 Fr (1 at 4.06, 1 at 4.24 and 1 at 4.35 Å)", "Fr2": "5 Au at 3.64 to 3.86 Å, 1 S at 3.79 Å and 3 Fr (1 at 4.06, 1 at 4.08 and 1 at 4.24 Å)", "Au1": "8 Fr (4 at 3.68 and 4 at 3.96 Å)", "Au2": "8 Fr at 3.64 to 4.03 Å", "S": "8 Fr (4 at 3.50 and 4 at 3.79 Å)"}, "lowest_mixture_of_other_formulas": [{"formula": "FrAu", "space_group": "Cmcm", "share_of_atoms": 0.5, "formation_energy_eV_per_atom": -0.313, "structure_is_by_analogy": true}, {"formula": "Fr5Au3", "space_group": "P4/ncc", "share_of_atoms": 0.286, "formation_energy_eV_per_atom": -0.252, "structure_is_by_analogy": true}, {"formula": "Fr2S", "space_group": "Fm-3m", "share_of_atoms": 0.214, "formation_energy_eV_per_atom": -1.128, "structure_is_by_analogy": true}], "energy_above_that_mixture_meV_per_atom": 17}, "notes_on_the_results": {"notes": ["The relaxed crystal is itself among the listed phases, one built by analogy with a form of Cs₈Au₅S.", "No lower state came from starting with parallel spins.", "Its Fermi level lies about 0.2 eV above a gap of about 1.9 eV, with 1 electron between them for every 14 atoms."]}, "run_times": {"relaxation_and_ground_state": ["The learned potential PET-MAD, first guess at the structure, which DFT may not use (14 atoms): 14 s on 4 vCPUs (AMD EPYC).", "Our DFT code, r²SCAN single point, 2 runs (14 atoms): 89 s (4×4×4 k-mesh, light settings) and 2.1 min (3×3×3 k-mesh, spin-polarised) on 4 vCPUs (Intel Xeon).", "Our DFT code, r²SCAN single point, 2 runs (14 atoms, 4×4×4 k-mesh, spin-polarised, light settings): 62 s to 2.0 min each on 16 vCPUs (Intel Xeon).", "Our DFT code, r²SCAN relaxation, 2 runs (14 atoms): 2.3 min (192 k-points, 2 steps) and 4.9 min (4×4×4 k-mesh, 7 steps) on 16 vCPUs (Intel Xeon).", "Our DFT code, r²SCAN single point with band energies (14 atoms, 72 k-points, bands at 75 k-points): 1.7 min on 16 vCPUs (Intel Xeon).", "Our DFT code, r²SCAN single point with density of states (14 atoms, 3×3×3 k-mesh, 6×6×6 k-mesh for the density of states): 62 s on 16 vCPUs (Intel Xeon).", "Our DFT code, r²SCAN+SOC single point with density of states (14 atoms, 3×3×3 k-mesh, 6×6×6 k-mesh for the density of states): 10 min on 16 vCPUs (Intel Xeon).", "Together these used 6.4 vCPU-hours."]}}